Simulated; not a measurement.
{"subject": "Diffusion of H along the coincidence interface of Ir(111) with N-terminated WC-type TaN(0001)", "series": ["Solutes and the host's own atoms diffusing along the coincidence interface of Ir(111) with N-terminated WC-type TaN(0001), in which the moving element changes", "Diffusion of H along interfaces of Ir (fcc), in which the liner or cap changes"], "method": "Plane-wave PAW r²SCAN, at a cutoff of 570 eV, with no spin–orbit coupling, zero-point energy, tunnelling or entropy. The periodic cell has 184 sites and one defect, 10.9 Å from its images. Its size is fixed, as are the atoms at its second interface, 12.8 Å away through the Ir and 10.0 Å on the other side. The perfect crystal's cell has 108 sites, and meshes that are about as dense. A learned potential proposed the defect's forms and the hops between them, some of several atoms at once, from 4.5 Å into the Ir, where heights are negative, to 1.0 Å beyond the interface. The guest wasn't tried on the sites of the TaN or inside that, where it may lie lower. An optimiser of ours then relaxed on r²SCAN's forces the forms that might be lowest, and the forms and saddles of the lowest routes, aiming at 0.03 eV/Å, on 4 k-points and with a Gaussian smearing of 0.25 eV. Those runs had no spin. Hops in which atoms pass from site to site in a ring round the cell were left out. Each relaxed hop was traced from end to end, in steps that move no atom by more than about 0.7 Å, so a short one may have no points but its ends and its top. No frequencies were calculated. Each energy is a single point on 25 k-points, with a search for lower electronic states, extrapolated from a smearing of 0.15 eV. There the program solves a few k-points and interpolates to the rest, and the search's trials take a coarser mesh. The other methods are such single points on r²SCAN's deciding structures, on 25 k-points, scaled to their own volume of Ir: PBEsol (480 eV, lengths × 0.9959) and RPBE (480 eV, lengths × 1.011). Lengths, charges and moments are r²SCAN's. A route is a chain of hops that carries H on without end, at least partly along the named direction, and its migration barrier is its highest point over that defect's lowest form. Each activation energy counts from the lowest state in its own cell, so where the interface binds the mover it can have a higher one than the crystal and still carry more. An activation energy adds the cost of forming that defect from the lowest state of H in the same cell, with the host's atoms taken from or given to the perfect crystal. H was made to travel only as an interstitial.", "known_errors": "In random cases without a gap, a second search, twice as hard and on another potential, changed the easiest direction's value by 0.03 eV on average (2% of the mean value), and by over 0.1 eV in 4 of 32, and the other direction's by 0.02 eV on average (1% of the mean value), and by over 0.1 eV in 3 of 32. In tests, mostly of metals' grain boundaries, a new search in a cell of about twice the area changed the easiest direction's value by 0.15 eV on average (8% of the mean value), and by over 0.1 eV in 7 of 12, and the other direction's by 0.13 eV on average (6% of the mean value), and by over 0.1 eV in 3 of 11. One ordered boundary or interface at 0 K isn't a real one, which is more disordered and has many routes.", "lab_check": "This sort missed its lab check, of activation energies along wires' interfaces. Differences between liners or caps were off by 0.39 eV, or 128% of their measured size. Real liners and caps are often amorphous, and ours are crystals.", "clean_interface": {"method": "r²SCAN", "surface_cells_of_wire_and_partner": [16, 13], "angle_between_their_shortest_lattice_vectors_deg": 13.9, "wire_strain_percent": 0, "partner_principal_strains_percent": [2.7, 2.7], "wire_thickness_A": 12.8, "partner_thickness_A": 10.0, "wire_atoms_in_a_full_layer": 16, "wire_atoms_added_at_the_interface": -3, "wires_outer_layers": [{"atoms": 13, "spacing_from_the_partners_first_layer_A": 1.84}], "pairs_across_the_interface": {"Ir-N": {"shortest_A": 1.97, "within_2.54_A": {"pairs_per_nm2": 12.7, "mean_A": 1.99}}, "Ir-Ta": {"shortest_A": 3.02, "within_3.73_A": {"pairs_per_nm2": 28.3, "mean_A": 3.42}}}, "work_of_separation_J_m2": 2.95, "parted_face": "The faces keep the interface's own arrangement or number of atoms, so they aren't both perfect.", "work_of_adhesion_against_a_perfect_face_J_m2": 2.29, "work_of_parting_one_layer_within_the_wire_J_m2": 4.73, "found_by": "learned potentials' searches over translations and the number of the wire's atoms, with the lowest forms relaxed in r²SCAN. The orientation and termination were chosen, and the interface was kept sharp."}, "in_the_perfect_crystal": [{"defect": "H on a site", "searched": {"PET-MAD": {"starts": 5, "forms": 1}, "r²SCAN": {"forms": 1}}, "forms": [{"form": "A", "H": {"neighbours_A": {"Ir": [1.84, 1.84, 1.84]}, "next_atom_beyond_those_A": 2.98, "Voronoi_volume_A3": 12.5, "from_the_nearest_Ir_site_A": 1.27, "Bader_charge_e": -0.08}, "over_the_lowest_form_eV": {"r²SCAN": 0.0}}], "lowest_form_over_the_lowest_state_of_H_here_eV": {"r²SCAN": 0.68, "PBEsol": 0.99, "RPBE": 0.7}}, {"defect": "H as an interstitial", "searched": {"PET-MAD": {"starts": 23, "forms": 2, "paths": 8}, "r²SCAN": {"forms": 2, "paths": 1}}, "forms": [{"form": "A", "H": {"neighbours_A": {"Ir": [1.95, 1.96, 1.96, 1.98, 1.98, 1.98]}, "next_atom_beyond_those_A": 3.32, "Voronoi_volume_A3": 7.6, "Bader_charge_e": -0.02}, "over_the_lowest_form_eV": {"r²SCAN": 0.0}}, {"form": "B", "H": {"neighbours_A": {"Ir": [1.77, 1.77, 1.77, 1.77]}, "next_atom_beyond_those_A": 3.19, "Voronoi_volume_A3": 8.7, "Bader_charge_e": -0.19}, "over_the_lowest_form_eV": {"r²SCAN": 0.16}}], "lowest_form_over_the_lowest_state_of_H_here_eV": {"r²SCAN": 0.0, "PBEsol": 0.0, "RPBE": 0.0}, "main_hops": [{"hop": 1, "between_forms": ["A", "B"], "atoms_that_move_A": [["H", 1.65]], "H_at_the_top": {"neighbours_A": {"Ir": [1.69, 1.7, 1.7]}, "next_atom_beyond_those_A": 2.22, "Voronoi_volume_A3": 8.5, "Bader_charge_e": -0.14}, "top_over_its_two_ends_eV": {"r²SCAN": [0.3, 0.14]}, "top_over_the_lowest_form_eV": {"r²SCAN": 0.3}}], "lowest_route_in_any_direction": {"hops_in_a_repeat": 2, "repeat_A": 2.72, "highest_hop": 1, "migration_barrier_eV": {"r²SCAN": 0.3, "PBEsol": 0.43, "RPBE": 0.31}}}], "at_the_interface": [{"defect": "H on a site", "searched": {"PET-MAD": {"starts": 45, "forms": 29}, "r²SCAN": {"forms": 1}}, "forms": [{"form": "A", "H": {"height_A": -0.13, "neighbours_A": {"N": [1.02]}, "next_atom_beyond_those_A": 2.8, "Voronoi_volume_A3": 18.2, "from_the_nearest_Ir_site_A": 1.37, "Bader_charge_e": 0.4}, "over_the_lowest_form_eV": {"r²SCAN": 0.0}}], "lowest_form_over_the_lowest_state_of_H_here_eV": {"r²SCAN": 0.0, "PBEsol": 0.0, "RPBE": 0.0}}, {"defect": "H as an interstitial", "searched": {"PET-MAD": {"starts": 224, "forms": 76, "paths": 238}, "r²SCAN": {"forms": 10, "paths": 8, "further_tops_looked_at": 10}}, "forms": [{"form": "A", "H": {"height_A": -1.38, "neighbours_A": {"Ir": [1.68, 1.75]}, "next_atom_beyond_those_A": 2.32, "Voronoi_volume_A3": 14.7, "Bader_charge_e": -0.07}, "over_the_lowest_form_eV": {"r²SCAN": 0.0}}, {"form": "B", "H": {"height_A": -1.09, "neighbours_A": {"Ir": [1.7, 1.87, 2.05]}, "next_atom_beyond_those_A": 2.44, "Voronoi_volume_A3": 11.7, "Bader_charge_e": -0.08}, "over_the_lowest_form_eV": {"r²SCAN": 0.29}}, {"form": "C", "H": {"height_A": -1.09, "neighbours_A": {"Ir": [1.71, 1.84, 2.07]}, "next_atom_beyond_those_A": 2.38, "Voronoi_volume_A3": 11.7, "Bader_charge_e": -0.08}, "over_the_lowest_form_eV": {"r²SCAN": 0.3}}, {"form": "D", "H": {"height_A": -0.98, "neighbours_A": {"Ir": [1.59]}, "next_atom_beyond_those_A": 2.35, "Voronoi_volume_A3": 14.3, "Bader_charge_e": -0.01}, "over_the_lowest_form_eV": {"r²SCAN": 0.31}}, {"form": "E", "H": {"height_A": -1.37, "neighbours_A": {"Ir": [1.79, 1.8, 1.96]}, "next_atom_beyond_those_A": 2.64, "Voronoi_volume_A3": 11.6, "Bader_charge_e": -0.09}, "over_the_lowest_form_eV": {"r²SCAN": 0.36}}, {"form": "F", "H": {"height_A": -1.45, "neighbours_A": {"Ir": [1.7, 1.77]}, "next_atom_beyond_those_A": 2.43, "Voronoi_volume_A3": 12.4, "Bader_charge_e": -0.03}, "over_the_lowest_form_eV": {"r²SCAN": 0.37}}, {"form": "G", "H": {"height_A": -1.17, "neighbours_A": {"Ir": [1.69, 1.85]}, "next_atom_beyond_those_A": 2.35, "Voronoi_volume_A3": 11.9, "Bader_charge_e": -0.03}, "over_the_lowest_form_eV": {"r²SCAN": 0.42}}], "lowest_form_over_the_lowest_state_of_H_here_eV": {"r²SCAN": 0.24, "PBEsol": 0.09, "RPBE": 0.52}, "main_hops": [{"hop": 1, "between_forms": ["D", "F"], "atoms_that_move_A": [["H", 2.01]], "H_at_the_top": {"height_A": -1.38, "neighbours_A": {"Ir": [1.71, 1.99]}, "next_atom_beyond_those_A": 2.39, "Voronoi_volume_A3": 13.7, "Bader_charge_e": -0.02}, "top": "A saddle that converged only to 0.18 eV/Å.", "top_over_its_two_ends_eV": {"r²SCAN": [0.21, 0.15]}, "top_over_the_lowest_form_eV": {"r²SCAN": 0.52}}, {"hop": 2, "between_forms": ["C", "B"], "atoms_that_move_A": [["H", 2.18]], "H_at_the_top": {"height_A": -1.21, "neighbours_A": {"Ir": [1.74, 1.98, 2.12]}, "next_atom_beyond_those_A": 2.37, "Voronoi_volume_A3": 11.6, "Bader_charge_e": -0.03}, "top_over_its_two_ends_eV": {"r²SCAN": [0.26, 0.27]}, "top_over_the_lowest_form_eV": {"r²SCAN": 0.56}}, {"hop": 3, "between_forms": ["C", "G"], "atoms_that_move_A": [["H", 2.17]], "H_at_the_top": {"height_A": -1.52, "neighbours_A": {"Ir": [1.68, 1.68, 1.83]}, "next_atom_beyond_those_A": 2.59, "Voronoi_volume_A3": 11.5, "Bader_charge_e": -0.13}, "top_over_its_two_ends_eV": {"r²SCAN": [0.55, 0.43]}, "top_over_the_lowest_form_eV": {"r²SCAN": 0.85}}, {"hop": 4, "between_forms": ["B", "E"], "atoms_that_move_A": [["H", 2.75]], "H_at_the_top": {"height_A": -1.53, "neighbours_A": {"Ir": [1.67, 1.68, 1.82]}, "next_atom_beyond_those_A": 2.6, "Voronoi_volume_A3": 11.2, "Bader_charge_e": -0.12}, "top_over_its_two_ends_eV": {"r²SCAN": [0.59, 0.52]}, "top_over_the_lowest_form_eV": {"r²SCAN": 0.88}}], "lowest_route_along_[-101]": {"hops_in_a_repeat": 7, "repeat_A": {"[-101]": 5.44, "[1-21]": 9.42}, "highest_hop": 4, "migration_barrier_eV": {"r²SCAN": 0.88, "PBEsol": 0.91, "RPBE": 0.77}}, "lowest_route_along_[1-21]": {"hops_in_a_repeat": 7, "repeat_A": {"[-101]": 5.44, "[1-21]": 9.42}, "highest_hop": 4, "migration_barrier_eV": {"r²SCAN": 0.88, "PBEsol": 0.91, "RPBE": 0.77}}}], "result": {"in the perfect crystal": {"carried_in_r²SCAN_by": "H as an interstitial", "activation_energy_eV": {"r²SCAN": 0.3, "PBEsol": 0.43, "RPBE": 0.31}}, "along [-101]": {"carried_in_r²SCAN_by": "H as an interstitial", "activation_energy_eV": {"r²SCAN": 1.12, "PBEsol": 1.0, "RPBE": 1.29}}, "along [1-21]": {"carried_in_r²SCAN_by": "H as an interstitial", "activation_energy_eV": {"r²SCAN": 1.12, "PBEsol": 1.0, "RPBE": 1.29}}, "segregation_energy_eV_negative_if_bound": {"r²SCAN": -1.48, "PBEsol": -1.22, "RPBE": -1.6}, "easiest_top_over_the_lowest_state_in_the_perfect_crystal_eV": {"r²SCAN": -0.36, "PBEsol": -0.22, "RPBE": -0.31}, "easiest_direction_less_the_perfect_crystal_eV": {"r²SCAN": 0.82, "PBEsol": 0.57, "RPBE": 0.98}, "agreement": "The methods agree on the sign. In r²SCAN, PBEsol and RPBE the activation energy is higher along the interface. They span 0.41 eV, or 42% of the largest.", "with_the_segregation_energy_counted": {"about": "That difference plus the segregation energy is the change in the activation energy of the flux of H, while it's dilute and in equilibrium with the perfect crystal. A strongly bound one soon fills its sites, and then gains less.", "easiest_direction_less_the_perfect_crystal_eV": {"r²SCAN": -0.66, "PBEsol": -0.65, "RPBE": -0.62}, "agreement": "The methods agree on the sign. In r²SCAN, PBEsol and RPBE that flux has a lower activation energy along the interface. They span 0.04 eV, or 6% of the largest."}, "log10_rates": {"about": "The common logarithm of (kT/h) exp(−E/kT), per second, with that activation energy as E. The prefactor is assumed, and entropies and correlation are left out, so it may be off by a few powers of ten.", "at_100_C": {"easiest direction": {"r²SCAN": -2.2, "PBEsol": -0.6, "RPBE": -4.5, "spread": 3.9}, "perfect crystal": {"r²SCAN": 8.8, "PBEsol": 7.1, "RPBE": 8.7, "spread": 1.7}}, "at_400_C": {"easiest direction": {"r²SCAN": 4.8, "PBEsol": 5.7, "RPBE": 3.5, "spread": 2.2}, "perfect crystal": {"r²SCAN": 10.9, "PBEsol": 9.9, "RPBE": 10.8, "spread": 1.0}}}}, "structures": {"of": "H as an interstitial, at the interface, relaxed in r²SCAN", "cell_A": [[10.8748, 0.0, 0.0], [-5.4374, 9.4178, 0.0], [-0.4424, 0.3898, 22.8331]], "interface_at_z_A": 11.42, "symbols": "Ir Ir Ir Ir Ir Ir Ir Ir Ir Ir Ir Ir Ir Ir Ir Ir Ta Ta Ta Ta Ta Ta Ta Ta Ta Ta Ta Ta Ta N N N N N N N N N N N N N Ir Ir Ir Ir Ir Ir Ir Ir Ir Ir Ir Ir Ir Ir Ir Ir Ir Ir Ir Ir Ir Ir Ir Ir Ir Ir Ir Ir Ir Ir Ir Ir Ir Ir Ir Ir Ir Ir Ir Ir Ir Ir Ir Ir Ir Ir Ir Ir Ir Ir Ir Ir Ir Ir Ir Ir Ir Ir Ir Ir Ir Ir Ir Ir Ir Ir Ir Ir Ir Ir Ir Ir Ir Ir Ir Ir Ir N N N N N N N N N N N N N Ta Ta Ta Ta Ta Ta Ta Ta Ta Ta Ta Ta Ta N N N N N N N N N N N N N Ta Ta Ta Ta Ta Ta Ta Ta Ta Ta Ta Ta Ta N N N N N N N N N N N N N H", "lowest_form_A": [[-0.43, 0.52, 22.31], [-1.57, 2.99, 22.34], [-3.02, 5.28, 22.33], [-4.5, 7.58, 22.34], [2.23, 0.54, 22.32], [1.05, 2.86, 22.46], [-0.28, 5.34, 22.25], [-1.76, 7.7, 22.26], [5.24, 0.46, 22.2], [3.84, 2.7, 22.31], [2.41, 5.04, 22.28], [1.03, 7.58, 22.39], [7.89, 0.48, 22.34], [6.6, 2.84, 22.31], [5.12, 5.13, 22.32], [3.67, 7.46, 22.26], [4.24, 8.22, 19.28], [6.31, 6.03, 19.2], [-3.7, 8.93, 19.24], [8.37, 3.82, 19.23], [-1.63, 6.71, 19.24], [-0.82, 9.67, 19.27], [-0.36, 1.66, 19.29], [0.43, 4.55, 19.25], [1.27, 7.48, 19.29], [7.55, 0.94, 19.28], [2.52, 2.43, 19.24], [3.36, 5.34, 19.24], [5.44, 3.14, 19.21], [6.0, 7.68, 20.37], [-2.93, 5.48, 20.34], [-2.02, 8.35, 20.38], [-0.93, 3.29, 20.42], [-0.01, 6.17, 20.42], [0.79, 9.21, 20.48], [1.41, 1.15, 20.45], [2.12, 4.19, 20.41], [3.01, 7.04, 20.4], [9.27, 0.47, 20.51], [4.17, 2.06, 20.4], [5.05, 4.89, 20.34], [7.04, 2.67, 20.37], [-4.0, 8.74, 1.69], [0.11, 1.7, 1.72], [-1.23, 4.09, 1.68], [-2.61, 6.42, 1.66], [-1.25, 8.75, 1.64], [2.86, 1.65, 1.71], [1.48, 4.05, 1.7], [0.1, 6.42, 1.68], [1.5, 8.75, 1.68], [5.6, 1.66, 1.66], [4.22, 3.99, 1.67], [2.83, 6.35, 1.67], [4.2, 8.73, 1.68], [8.31, 1.71, 1.68], [6.93, 4.04, 1.65], [5.53, 6.36, 1.66], [-2.59, 7.97, 3.89], [1.48, 0.9, 3.92], [0.11, 3.27, 3.9], [-1.25, 5.62, 3.9], [0.13, 7.97, 3.91], [4.21, 0.89, 3.88], [2.85, 3.23, 3.88], [1.49, 5.59, 3.91], [2.84, 7.95, 3.88], [6.92, 0.89, 3.88], [5.56, 3.24, 3.88], [4.19, 5.59, 3.89], [5.54, 7.95, 3.9], [9.62, 0.91, 3.91], [8.27, 3.26, 3.88], [6.91, 5.6, 3.88], [-1.25, 7.18, 6.11], [2.85, 0.12, 6.1], [1.47, 2.48, 6.12], [0.11, 4.82, 6.11], [1.48, 7.17, 6.12], [5.57, 0.11, 6.13], [4.2, 2.47, 6.12], [2.83, 4.82, 6.13], [4.2, 7.16, 6.1], [2.84, 9.52, 6.12], [6.91, 2.47, 6.12], [5.55, 4.81, 6.12], [-3.95, 7.18, 6.1], [0.12, 0.12, 6.09], [-1.25, 2.48, 6.12], [-2.61, 4.83, 6.12], [0.14, 6.41, 8.3], [-1.2, 8.79, 8.33], [2.83, 1.71, 8.33], [1.42, 4.05, 8.36], [2.84, 6.34, 8.35], [1.5, 8.68, 8.38], [5.57, 1.68, 8.36], [4.17, 4.0, 8.35], [5.57, 6.35, 8.32], [4.21, 8.71, 8.3], [8.23, 1.66, 8.34], [6.89, 4.03, 8.34], [-2.56, 6.44, 8.34], [-3.95, 8.77, 8.3], [0.07, 1.7, 8.32], [-1.3, 4.08, 8.36], [-1.08, 5.91, 10.65], [-2.54, 8.11, 10.44], [4.2, 1.08, 10.5], [2.64, 3.33, 10.53], [4.37, 5.41, 10.51], [2.99, 7.79, 10.48], [6.87, 0.65, 10.56], [7.99, 3.11, 10.53], [5.63, 7.94, 10.45], [9.57, 0.81, 10.47], [7.06, 5.64, 10.52], [1.42, 0.95, 10.46], [-0.11, 3.25, 10.49], [5.86, 7.78, 12.41], [-2.88, 5.52, 12.3], [-2.12, 8.41, 12.37], [-0.7, 3.31, 12.38], [0.0, 6.25, 12.31], [0.89, 9.2, 12.28], [1.3, 1.16, 12.42], [2.15, 4.06, 12.31], [2.91, 7.08, 12.32], [9.3, 0.51, 12.42], [4.26, 1.92, 12.3], [5.03, 4.81, 12.29], [7.15, 2.67, 12.29], [4.19, 8.2, 13.52], [6.29, 6.01, 13.46], [-3.72, 8.91, 13.54], [8.42, 3.84, 13.48], [-1.64, 6.73, 13.48], [-0.8, 9.64, 13.45], [-0.37, 1.68, 13.56], [0.47, 4.59, 13.47], [1.25, 7.49, 13.46], [7.56, 0.97, 13.48], [2.58, 2.4, 13.48], [3.37, 5.33, 13.45], [5.48, 3.14, 13.47], [5.88, 7.71, 14.99], [-2.89, 5.52, 14.95], [-2.06, 8.43, 14.98], [-0.8, 3.36, 14.99], [0.03, 6.26, 14.97], [0.85, 9.17, 14.96], [1.3, 1.2, 15.01], [2.13, 4.11, 14.95], [2.95, 7.0, 14.97], [9.22, 0.47, 15.01], [4.22, 1.92, 14.96], [5.05, 4.83, 14.94], [7.14, 2.64, 14.96], [4.21, 8.2, 16.39], [6.3, 6.02, 16.35], [-3.73, 8.92, 16.38], [8.4, 3.84, 16.36], [-1.64, 6.75, 16.36], [-0.81, 9.65, 16.37], [-0.39, 1.68, 16.4], [0.45, 4.58, 16.37], [1.28, 7.48, 16.37], [7.55, 0.95, 16.39], [2.54, 2.41, 16.37], [3.37, 5.31, 16.35], [5.46, 3.13, 16.35], [5.89, 7.72, 17.76], [-2.9, 5.54, 17.74], [-2.04, 8.45, 17.76], [-0.81, 3.36, 17.77], [0.03, 6.26, 17.78], [0.86, 9.17, 17.8], [1.3, 1.2, 17.78], [2.11, 4.11, 17.76], [2.94, 7.0, 17.78], [9.24, 0.46, 17.81], [4.21, 1.93, 17.76], [5.04, 4.83, 17.73], [7.13, 2.63, 17.76], [0.32, 6.59, 10.04]], "top_of_the_easiest_route_A": [[-0.43, 0.52, 22.31], [-1.57, 2.99, 22.34], [-3.02, 5.28, 22.33], [-4.5, 7.58, 22.34], [2.23, 0.54, 22.32], [1.05, 2.86, 22.46], [-0.28, 5.34, 22.25], [-1.76, 7.7, 22.26], [5.24, 0.46, 22.2], [3.84, 2.7, 22.31], [2.41, 5.04, 22.28], [1.03, 7.58, 22.39], [7.89, 0.48, 22.34], [6.6, 2.84, 22.31], [5.12, 5.13, 22.32], [3.67, 7.46, 22.26], [4.24, 8.22, 19.28], [6.31, 6.03, 19.2], [-3.7, 8.93, 19.24], [8.37, 3.82, 19.23], [-1.63, 6.71, 19.24], [-0.82, 9.67, 19.27], [-0.36, 1.66, 19.29], [0.43, 4.55, 19.25], [1.27, 7.48, 19.29], [7.55, 0.94, 19.28], [2.52, 2.43, 19.24], [3.36, 5.34, 19.24], [5.44, 3.14, 19.21], [6.0, 7.68, 20.37], [-2.93, 5.48, 20.34], [-2.02, 8.35, 20.38], [-0.93, 3.29, 20.42], [-0.01, 6.17, 20.42], [0.79, 9.21, 20.48], [1.41, 1.15, 20.45], [2.12, 4.19, 20.41], [3.01, 7.04, 20.4], [9.27, 0.47, 20.51], [4.17, 2.06, 20.4], [5.05, 4.89, 20.34], [7.04, 2.67, 20.37], [-4.0, 8.74, 1.69], [0.12, 1.7, 1.72], [-1.23, 4.09, 1.68], [-2.61, 6.42, 1.66], [-1.25, 8.76, 1.64], [2.86, 1.66, 1.71], [1.48, 4.05, 1.7], [0.1, 6.42, 1.67], [1.5, 8.75, 1.68], [5.6, 1.66, 1.65], [4.22, 4.0, 1.66], [2.83, 6.35, 1.67], [4.2, 8.73, 1.68], [8.31, 1.71, 1.68], [6.93, 4.04, 1.65], [5.53, 6.37, 1.66], [-2.59, 7.97, 3.88], [1.48, 0.9, 3.91], [0.11, 3.28, 3.9], [-1.25, 5.62, 3.9], [0.14, 7.97, 3.9], [4.22, 0.89, 3.87], [2.85, 3.24, 3.88], [1.49, 5.6, 3.9], [2.85, 7.96, 3.88], [6.93, 0.9, 3.88], [5.57, 3.24, 3.88], [4.2, 5.59, 3.88], [5.54, 7.95, 3.9], [9.63, 0.91, 3.91], [8.27, 3.26, 3.88], [6.91, 5.61, 3.88], [-1.24, 7.19, 6.11], [2.84, 0.13, 6.1], [1.46, 2.49, 6.11], [0.11, 4.84, 6.12], [1.48, 7.18, 6.12], [5.57, 0.1, 6.12], [4.19, 2.48, 6.1], [2.82, 4.83, 6.12], [4.2, 7.17, 6.1], [2.84, 9.52, 6.12], [6.92, 2.47, 6.12], [5.56, 4.81, 6.11], [-3.95, 7.18, 6.1], [0.12, 0.12, 6.1], [-1.25, 2.48, 6.11], [-2.61, 4.83, 6.12], [0.14, 6.42, 8.33], [-1.2, 8.79, 8.32], [2.81, 1.72, 8.32], [1.42, 4.06, 8.35], [2.83, 6.34, 8.35], [1.51, 8.67, 8.38], [5.54, 1.72, 8.25], [4.16, 4.01, 8.33], [5.58, 6.35, 8.32], [4.22, 8.71, 8.3], [8.24, 1.66, 8.35], [6.89, 4.03, 8.34], [-2.56, 6.44, 8.34], [-3.94, 8.77, 8.29], [0.07, 1.7, 8.31], [-1.3, 4.09, 8.37], [-1.01, 5.9, 10.52], [-2.53, 8.09, 10.44], [4.08, 1.1, 10.55], [2.63, 3.36, 10.52], [4.4, 5.4, 10.52], [3.01, 7.75, 10.48], [7.06, 0.62, 10.67], [8.02, 3.12, 10.54], [5.65, 7.92, 10.45], [9.62, 0.81, 10.47], [7.11, 5.63, 10.53], [1.42, 0.96, 10.45], [-0.1, 3.27, 10.5], [5.86, 7.78, 12.42], [-2.94, 5.53, 12.34], [-2.12, 8.4, 12.36], [-0.71, 3.3, 12.38], [0.0, 6.26, 12.24], [0.9, 9.18, 12.32], [1.3, 1.15, 12.43], [2.15, 4.06, 12.31], [2.92, 7.07, 12.33], [9.31, 0.5, 12.42], [4.24, 1.92, 12.33], [5.02, 4.8, 12.3], [7.15, 2.67, 12.29], [4.19, 8.19, 13.54], [6.27, 6.01, 13.47], [-3.72, 8.91, 13.54], [8.41, 3.83, 13.48], [-1.64, 6.71, 13.47], [-0.8, 9.63, 13.46], [-0.38, 1.68, 13.56], [0.47, 4.6, 13.45], [1.25, 7.47, 13.45], [7.56, 0.97, 13.5], [2.57, 2.4, 13.49], [3.37, 5.32, 13.45], [5.48, 3.12, 13.48], [5.88, 7.71, 15.0], [-2.89, 5.52, 14.96], [-2.06, 8.43, 14.98], [-0.81, 3.36, 14.99], [0.03, 6.26, 14.95], [0.85, 9.16, 14.97], [1.3, 1.2, 15.01], [2.13, 4.11, 14.95], [2.94, 6.99, 14.97], [9.22, 0.47, 15.02], [4.22, 1.92, 14.97], [5.05, 4.82, 14.95], [7.14, 2.64, 14.96], [4.2, 8.2, 16.39], [6.3, 6.02, 16.35], [-3.73, 8.92, 16.39], [8.4, 3.84, 16.36], [-1.64, 6.74, 16.36], [-0.81, 9.65, 16.37], [-0.39, 1.68, 16.41], [0.44, 4.57, 16.36], [1.28, 7.47, 16.37], [7.55, 0.95, 16.39], [2.54, 2.41, 16.37], [3.37, 5.3, 16.35], [5.46, 3.12, 16.35], [5.89, 7.72, 17.76], [-2.9, 5.53, 17.74], [-2.05, 8.44, 17.76], [-0.81, 3.36, 17.77], [0.03, 6.26, 17.77], [0.86, 9.16, 17.81], [1.29, 1.2, 17.78], [2.1, 4.11, 17.76], [2.94, 7.0, 17.78], [9.24, 0.46, 17.82], [4.21, 1.93, 17.76], [5.03, 4.83, 17.73], [7.13, 2.62, 17.76], [5.62, 0.92, 9.88]]}, "run_times": ["search for forms and paths on the learned potential PET-MAD, 16 runs (108 to 185 atoms): 2 to 970 s each on 8 vCPUs (AMD EPYC, Intel Xeon).", "search for forms and paths on the learned potential PET-MAD (185 atoms): 6,041 s on 16 vCPUs (AMD EPYC).", "force constants on the learned potential PET-MAD, from which DFT's optimiser starts, 11 runs (184 to 185 atoms): 58 to 184 s each on 8 vCPUs (AMD EPYC, Intel Xeon).", "r²SCAN relaxations of forms, paths and saddles in the DFT code, 14 runs (184 to 185 atoms): 13 to 180 s each on one H100.", "r²SCAN single point, with a search for lower electronic states, in the DFT code, 12 runs (184 to 185 atoms): 66 to 91 s each on one H100.", "PBEsol stresses of the perfect crystal, for its lattice, in the DFT code (1 atoms): 5 s on 16 vCPUs (AMD EPYC).", "PBEsol single point, with a search for lower electronic states, in the DFT code, 6 runs (108 to 185 atoms): 21 to 42 s each on one H100.", "RPBE stresses of the perfect crystal, for its lattice, in the DFT code (1 atoms): 5 s on 16 vCPUs (AMD EPYC).", "RPBE single point, with a search for lower electronic states, in the DFT code, 5 runs (108 to 185 atoms): 25 to 50 s each on one H100.", "r²SCAN single point, with a search for lower electronic states, in the DFT code, 2 runs (108 to 184 atoms): 49 to 62 s each on one H200.", "PBEsol single point, with a search for lower electronic states, in the DFT code, 2 runs (108 to 184 atoms): 20 to 35 s each on one H200.", "RPBE single point, with a search for lower electronic states, in the DFT code, 2 runs (108 to 184 atoms): 27 to 34 s each on one H200.", "r²SCAN relaxations of forms, paths and saddles in the DFT code, 4 runs (108 to 109 atoms): 270 to 556 s each on 8 vCPUs (AMD EPYC, Intel Xeon).", "r²SCAN single point, with a search for lower electronic states, in the DFT code, 4 runs (108 to 109 atoms): 322 to 1,047 s each on 16 vCPUs (AMD EPYC, Intel Xeon).", "PBEsol single point, with a search for lower electronic states, in the DFT code (109 atoms): 153 s on 16 vCPUs (Intel Xeon 6975P-C).", "RPBE single point, with a search for lower electronic states, in the DFT code, 2 runs (109 atoms): 150 to 152 s each on 16 vCPUs (Intel Xeon 6975P-C)."]}